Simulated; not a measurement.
{"formula": "Zr2Mn2C3", "space_group": "C2/m", "property": "Bader charges", "method": {"name": "r²SCAN, with Bader's analysis of the density", "program": "our DFT code", "known_error": "In our tests on over 100 crystals, our DFT code's and VASP's mean charges of an element differed by 0.01 e in the median, and by about 0.3 e at most, in perchlorates, where our DFT code's match a calculation with all the electrons."}, "notes": ["Sites are numbered by element in the order of the structure's list, and are given only where an element's atoms differ by 0.05 e or more.", "A Bader charge is not an oxidation state: in a salt it's usually smaller, and in an alloy it also counts how the atoms share the space.", "Our own script averages the atoms' charges, and gives any maximum of the density on a bond between two like atoms of a non-metal or metalloid to those atoms.", "Electrons between the atoms, as in an electride, count as an atom's unless the density has a maximum there.", "The remaining notes are on the crystal's structure and ground state.", "r²SCAN can give a metal moments that are too large, or that the real one lacks, and can choose the wrong order."], "caution": "The crystal's structure or ground state is in some doubt; see the notes after the results.", "values": {"mean_charges_e": {"Zr": 1.87, "Mn": 0.8, "C": -1.78}, "charges_of_unlike_sites_e": {"C1": -1.89, "C2": -1.73}, "mean_basin_volumes_Å3": {"Zr": 12.6, "Mn": 11.8, "C": 12.4}}, "structure": {"cell": {"a": 10.776, "b": 3.199, "c": 5.244, "beta": 108.25}, "sites": [["Zr", "4i", 0.3863, 0, 0.157], ["Mn", "4i", 0.1484, 0, 0.3417], ["C", "2a", 0, 0, 0], ["C", "4i", 0.2462, 0, 0.7353]], "relaxed_in": "r²SCAN", "starting_structure": "a guess, made by putting other elements into a known structure and scaling its cell"}, "ground_state": {"method": "r²SCAN", "program": "our DFT code", "energy_above_hull_meV_per_atom": 64, "magnetic_order": "antiferromagnetic"}, "notes_on_the_results": {"notes": ["The remaining notes are on the crystal's structure and ground state.", "In its magnetic order, a distortion strains the crystal by up to 0.6% and shifts atoms by up to 0.05 Å, which is averaged out in the structure that is given."]}, "run_times": {"this_property": ["Our DFT code, r²SCAN single point with Bader charges (14 atoms, 560 k-points, spin-polarised): 60 s on 16 vCPUs (AMD EPYC)."]}}